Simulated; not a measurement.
{"property": "how strain changes a point defect's energies", "host": "zinc-blende ZnS", "formula": "ZnS", "defect": "a vacancy of S paired with a vacancy of S", "symbol": "v_S–v_S", "method": "Plane-wave PAW DFT, in a supercell of 256 sites with one k-point away from Γ, Gaussian smearing of 0.01 eV and no symmetry, at 0 K and without vibrations, dispersion or spin–orbit coupling. Each charge starts from its own lowest site, structure and spin, which a search of many sites, rebonded shapes and random moves had found in r²SCAN and HSE06, without strain and with an older build. Other low shapes or spins were tried again here, and any that came lower was taken. HSE06 relaxed the atoms to 0.005 eV/Å without strain, and to 0.01 at each strain of the series. DD-r²SCAN, r²SCAN and HSEsol each moved the atoms again, without strain. Each method has its own lattice and elastic constants, and its cutoff's middle is 390 eV in HSE06, 450 eV in DD-r²SCAN, 450 eV in r²SCAN and 570 eV in HSEsol. DD-r²SCAN is a dielectric-dependent global hybrid on r²SCAN, whose 18.4% of exact exchange is the inverse of r²SCAN's optical permittivity. G₀W₀ gives only the slope of the host's gap, on r²SCAN's orbitals and lattice and among 6×6×6 k-points. Each relaxed cell was searched for lower electronic states. A strained one starts from the unstrained structure and magnetic order, so another form may come lower under strain. Dipoles come from the stress less the perfect supercell's, averaged over the defect's own symmetry. Charged formation energies have Kumagai and Oba's correction, with r²SCAN's static permittivity and its slope in the strain. Their dipoles take the band edge's own slope, in place of the program's estimated offset.", "known_error": "Against measurements, and as a share of their mean size, HSE06 missed the volumes of 12 dopants in Si, Ge, GaAs and diamond by 20% on average, the pressure shifts of 16 levels in Si, Ge, GaAs and InP by 19%, and the traceless dipoles of 6 defects in Si and diamond by 26%, with every clear sign right. Most of those levels' shifts are largely the band's own. No other host was checked, and so no oxide or nitride.", "definitions": "Strain and stress are positive in tension. The conventional cell's a lies along x and its b in the plane of x and y, and tensors are listed as xx, yy, zz, yz, xz and xy. The elastic dipole is minus the formation energy's slope in the strain, with the atoms' chemical potentials fixed. The relaxation volume is that energy's slope in the pressure, where 1 Å³ is 6.24 meV/GPa. It's the crystal's change of volume at a fixed number of sites. An atom's listed neighbours are only its nearest, and may leave out bonds that are over about a tenth longer. So these volumes and the series leave out the new site that a vacancy's atom may take elsewhere, which its formation volume and enthalpy would include. A charged defect's values depend on where its electrons go, and have the Fermi level tied to the valence band's top unless they name the conduction band. Where a strain splits either edge, dipoles and slopes take its mean, while the series takes the highest valence state and the lowest conduction one. Under biaxial strain the crystal is a film on the named plane with a free face, and under uniaxial stress a bar along the named direction with free sides, both by linear elasticity. Planes or directions that are alike in HSE06 are listed apart where another method tells them apart. They may be alike only by chance. Otherwise that method's state has less symmetry, or a slight distortion was averaged away in HSE06, and then which of them is singled out is arbitrary. Slopes are for the printed orientation under each equivalent plane or direction. The series takes at each sign the one that lowers the energy most, as if the defect could turn. Each charge is oriented and turned by itself, so the difference of two charges' printed slopes needn't be a level's.", "notes": ["By the search it can also take the charge +4, at which it wasn't strained.", "HSEsol has no value for the charge 0, since an atom moved 0.53 Å from HSE06's structure.", "At a biaxial strain of -2% in HSE06, the charge 0 may have changed its form, as an atom moved 0.58 Å.", "At a biaxial strain of -1% in HSE06, the charge 0 may have changed its form, as an atom moved 0.53 Å.", "At a uniaxial strain of -1% in HSE06, the charge 0 may have changed its form, as an atom moved 0.54 Å.", "r²SCAN has no value for the charge -2, since an atom moved 0.51 Å from HSE06's structure.", "HSEsol has no value for the charge -2, since an atom moved 0.48 Å from HSE06's structure.", "At a volume change of -1.5% in HSE06, the charge -2 may have changed its form, as an atom moved 0.47 Å.", "At a biaxial strain of +2% in HSE06, the charge -2 may have changed its form, as an atom moved 0.72 Å."], "host_crystal": {"space_group": "F-43m", "a_b_c_Å": {"HSE06": [5.425, 5.425, 5.425], "DD-r²SCAN": [5.393, 5.393, 5.393], "r²SCAN": [5.39, 5.39, 5.39], "HSEsol": [5.365, 5.365, 5.365]}, "volume_per_atom_Å3": {"HSE06": 19.96, "DD-r²SCAN": 19.61, "r²SCAN": 19.58, "HSEsol": 19.3}, "bulk_modulus_GPa": {"HSE06": 75, "DD-r²SCAN": 80, "r²SCAN": 79, "HSEsol": 82}, "elastic_constants_in_HSE06_GPa": {"C11": 103, "C12": 61, "C44": 48}, "band_gap_eV": {"HSE06": 3.28, "DD-r²SCAN": 3.93, "r²SCAN": 2.71, "HSEsol": 3.29}, "gap_under_pressure_meV_per_GPa": {"HSE06": 63.2, "DD-r²SCAN": 61.6, "r²SCAN": 58.5, "HSEsol": 58.4, "G₀W₀": 63.8}, "dipole_to_add_per_unit_charge_for_the_conduction_band_in_HSE06_eV": [4.7, 4.7, 4.7, 0.0, 0.0, 0.0]}, "states": [{"charge": 2, "net_spin_μB": 0, "structure_in_HSE06": {"point_group_within_0.04_Å": "1", "in_words": "One Zn lies between the sites, with 2 S at 2.43 to 2.53 Å and 2 Zn at 2.81 Å. A site of S, which in the perfect crystal has 4 neighbours at a mean 2.35 Å, is empty, with 1 Zn at 1.96 Å, 1 Zn at 2.36 Å and 1 Zn at 2.76 Å from its middle. A site of S, which in the perfect crystal has 4 neighbours at a mean 2.35 Å, is empty, with 3 Zn at 2.91 to 2.95 Å from its middle. A site of Zn, which in the perfect crystal has 4 neighbours at a mean 2.35 Å, is empty, with 1 S at 2.10 Å and 1 S at 2.26 Å from its middle. The host's other largest moves are Zn by 0.59 Å, Zn by 0.58 Å, Zn by 0.56 Å and Zn by 0.42 Å.", "nearest_atoms_Å": ["Zn 0.56 0.66 -0.45", "Zn -1.64 2.35 -0.03", "S 1.88 -1.39 -1.14", "S 1.99 1.14 1.45", "Zn 0.72 2.55 -2.53", "Zn -2.20 -0.45 -2.84", "Zn -2.30 0.12 3.19", "Zn 1.05 -3.27 3.21", "Zn -2.31 -3.31 -0.19"]}, "Bader_charges_and_volumes_in_HSE06": "Zn +0.38 e and 23.8 Å³; the perfect host's S -0.98 e and 26.7 Å³; the perfect host's Zn +0.98 e and 13.2 Å³", "elastic_dipole_eV": {"HSE06": [1.2, 3.2, 4.0, 0.2, 1.3, 3.3], "DD-r²SCAN": [0.3, 2.7, 3.4, 0.1, 1.5, 3.4], "r²SCAN": [0.1, 2.5, 3.3, 0.2, 1.5, 3.5], "HSEsol": [0.3, 2.6, 3.2, 0.0, 1.4, 3.2]}, "relaxation_volume_Å3": {"HSE06": 6.0, "DD-r²SCAN": 4.2, "r²SCAN": 4.0, "HSEsol": 4.0}, "relaxation_volume_with_the_Fermi_level_at_the_conduction_band_Å3": {"HSE06": 26.2, "DD-r²SCAN": 24.0, "r²SCAN": 22.7, "HSEsol": 22.7}, "slopes_of_the_formation_energy": {"meV_per_%_of_biaxial_strain": {"(0 0 1)": {"HSE06": 4, "DD-r²SCAN": 11, "r²SCAN": 12, "HSEsol": 10}, "(0 1 0)": {"HSE06": -14, "DD-r²SCAN": -5, "r²SCAN": -3, "HSEsol": -3}, "(1 0 0)": {"HSE06": -59, "DD-r²SCAN": -57, "r²SCAN": -57, "HSEsol": -55}}, "meV_per_%_of_strain_under_uniaxial_stress": {"[1 1 0], [0 1 1]": {"HSE06": -31, "DD-r²SCAN": -29, "r²SCAN": -29, "HSEsol": -27}, "[1 -1 0]": {"HSE06": 35, "DD-r²SCAN": 39, "r²SCAN": 40, "HSEsol": 37}, "[1 0 -1]": {"HSE06": 6, "DD-r²SCAN": 12, "r²SCAN": 13, "HSEsol": 12}, "[0 1 -1]": {"HSE06": -28, "DD-r²SCAN": -28, "r²SCAN": -27, "HSEsol": -28}, "[1 0 1]": {"HSE06": -20, "DD-r²SCAN": -17, "r²SCAN": -16, "HSEsol": -16}}}}, {"charge": 0, "net_spin_μB": 0, "structure_in_HSE06": {"point_group_within_0.04_Å": "m", "in_words": "A site of S, which in the perfect crystal has 4 neighbours at a mean 2.35 Å, is empty, with 1 Zn at 1.58 Å, 1 Zn at 2.08 Å and 2 Zn at 2.54 to 2.55 Å from its middle. A site of S, which in the perfect crystal has 4 neighbours at a mean 2.35 Å, is empty, with 3 Zn at 1.81 to 1.92 Å and 1 Zn at 3.22 Å from its middle. The host's other largest moves are Zn by 1.02 Å, Zn by 0.56 Å, Zn by 0.56 Å and Zn by 0.45 Å.", "nearest_atoms_Å": ["Zn 1.30 0.73 -0.72", "Zn -1.08 -0.44 2.49", "Zn -1.08 -2.49 0.44", "Zn 0.99 -2.52 2.52", "Zn 1.23 2.54 -2.54", "Zn -1.45 -0.15 -2.82", "Zn -1.44 2.82 0.15"]}, "elastic_dipole_eV": {"HSE06": [-14.0, -13.2, -13.2, -2.1, -3.0, 3.0], "DD-r²SCAN": [-16.1, -15.0, -15.0, -2.3, -3.1, 3.1], "r²SCAN": [-16.4, -15.1, -15.1, -2.3, -3.2, 3.2]}, "relaxation_volume_Å3": {"HSE06": -28.7, "DD-r²SCAN": -30.6, "r²SCAN": -31.6}, "slopes_of_the_formation_energy": {"meV_per_%_of_biaxial_strain": {"(0 0 1), (0 1 0)": {"HSE06": 116, "DD-r²SCAN": 131, "r²SCAN": 134}, "(1 0 0)": {"HSE06": 99, "DD-r²SCAN": 106, "r²SCAN": 106}}, "meV_per_%_of_strain_under_uniaxial_stress": {"[1 1 0], [1 0 -1]": {"HSE06": 29, "DD-r²SCAN": 36, "r²SCAN": 38}, "[1 -1 0], [1 0 1]": {"HSE06": 89, "DD-r²SCAN": 97, "r²SCAN": 100}, "[0 1 1]": {"HSE06": 71, "DD-r²SCAN": 76, "r²SCAN": 77}, "[0 1 -1]": {"HSE06": 30, "DD-r²SCAN": 32, "r²SCAN": 32}}}}, {"charge": -2, "net_spin_μB": 0, "structure_in_HSE06": {"point_group_within_0.04_Å": "1", "in_words": "A site of S, which in the perfect crystal has 4 neighbours at a mean 2.35 Å, is empty, with 3 Zn at 1.77 to 1.91 Å and 1 Zn at 2.31 Å from its middle. A site of S, which in the perfect crystal has 4 neighbours at a mean 2.35 Å, is empty, with 3 Zn at 1.78 to 1.87 Å and 1 Zn at 2.09 Å from its middle. The host's other largest moves are Zn by 0.99 Å, Zn by 0.68 Å, Zn by 0.62 Å and Zn by 0.57 Å.", "nearest_atoms_Å": ["Zn 1.02 -2.39 -0.34", "Zn 0.91 2.63 0.51", "Zn -0.92 -2.48 -2.48", "Zn 0.77 -0.24 1.95", "Zn -0.88 2.69 2.32", "Zn 1.15 -0.32 -2.46", "Zn -1.04 -0.12 0.29"]}, "elastic_dipole_eV": {"HSE06": [-19.5, -15.6, -20.4, 4.2, -1.1, 0.0], "DD-r²SCAN": [-22.4, -19.4, -22.9, 4.5, -0.7, 0.6]}, "relaxation_volume_Å3": {"HSE06": -39.5, "DD-r²SCAN": -43.1}, "relaxation_volume_with_the_Fermi_level_at_the_conduction_band_Å3": {"HSE06": -59.8, "DD-r²SCAN": -62.8}, "slopes_of_the_formation_energy": {"meV_per_%_of_biaxial_strain": {"(0 0 1)": {"HSE06": 112, "DD-r²SCAN": 142}, "(0 1 0)": {"HSE06": 214, "DD-r²SCAN": 219}, "(1 0 0)": {"HSE06": 130, "DD-r²SCAN": 155}}, "meV_per_%_of_strain_under_uniaxial_stress": {"[1 1 0]": {"HSE06": 57, "DD-r²SCAN": 67}, "[1 -1 0]": {"HSE06": 57, "DD-r²SCAN": 78}, "[1 0 -1]": {"HSE06": 99, "DD-r²SCAN": 105}, "[0 1 1]": {"HSE06": 25, "DD-r²SCAN": 35}, "[0 1 -1]": {"HSE06": 107, "DD-r²SCAN": 123}, "[1 0 1]": {"HSE06": 119, "DD-r²SCAN": 119}}}}], "levels": [{"transition": "(+2/0)", "above_the_valence_band_eV": {"HSE06": 1.83, "DD-r²SCAN": 1.95, "r²SCAN": 1.2}, "growth_of_its_distance_from_the_valence_band_meV_per_GPa": {"HSE06": -108, "DD-r²SCAN": -109, "r²SCAN": -111}, "growth_of_its_distance_from_the_conduction_band_meV_per_GPa": {"HSE06": 171, "DD-r²SCAN": 170, "r²SCAN": 170}}, {"transition": "(0/-2)", "above_the_valence_band_eV": {"HSE06": 2.93, "DD-r²SCAN": 3.14}, "growth_of_its_distance_from_the_valence_band_meV_per_GPa": {"HSE06": -34, "DD-r²SCAN": -39}, "growth_of_its_distance_from_the_conduction_band_meV_per_GPa": {"HSE06": 97, "DD-r²SCAN": 101}}], "agreement_of_the_methods": "Each of the defect's volumes and slopes has 2 to 4 methods. Of the 32 that aren't close to zero, they agree on every sign, and their range is a median 13% of the largest size. They agree on the order of the charges' volumes.", "series_in_HSE06": {"hydrostatic_pressure": {"volume_change_%": [-1.5, 0.0, 1.5], "pressure_GPa": [1.16, 0.0, -1.09], "band_gap_eV": [3.355, 3.284, 3.213], "charge_+2": {"change_in_formation_energy_meV": [32, 0, -58], "the_same_at_the_conduction_band_meV": [174, 0, -200], "mean_distance_from_an_empty_site_of_S_to_its_neighbours_less_any_that_has_left_its_site_Å": [2.601, 2.647, 2.712]}, "charge_0": {"change_in_formation_energy_meV": [-227, 0, 178], "mean_distance_from_an_empty_site_of_S_to_its_neighbours_Å": [2.123, 2.189, 2.248]}, "charge_-2": {"change_in_formation_energy_meV": [-317, 0, 252], "mean_distance_from_an_empty_site_of_S_to_its_neighbours_Å": [1.862, 1.929, 1.973]}, "(+2/0)_above_the_valence_band_eV": [1.696, 1.826, 1.944], "(0/-2)_above_the_valence_band_eV": [2.889, 2.934, 2.971]}, "biaxial_strain_on_(0 0 1)_unless_another_is_named": {"strain_%": [-2.0, -1.0, 0.0, 1.0, 2.0], "stress_GPa": [-1.97, -0.95, 0.0, 0.9, 1.75], "volume_change_per_unit_strain": 0.82, "band_gap_eV": [3.3, 3.295, 3.284, 3.194, 3.108], "rise_of_the_valence_top_beyond_its_mean_slope_meV": [58, 27, 0, 50, 95], "what_spin–orbit_coupling_would_add_to_that_rise_meV": [-1, -1, 0, -14, -19], "charge_+2": {"plane": ["(0 0 1)", "(0 0 1)", null, "(1 0 0)", "(1 0 0)"], "change_in_formation_energy_meV": [55, 38, 0, 30, 31], "the_same_at_the_conduction_band_meV": [87, 60, 0, -150, -321], "mean_distance_from_an_empty_site_of_S_to_its_neighbours_less_any_that_has_left_its_site_Å": [2.607, 2.627, 2.647, 2.678, 2.719]}, "charge_0": {"plane": ["(0 0 1)", "(0 0 1)", null, "(1 0 0)", "(1 0 0)"], "change_in_formation_energy_meV": [-326, -147, 0, 91, 167], "mean_distance_from_an_empty_site_of_S_to_its_neighbours_Å": [2.104, 2.127, 2.189, 2.213, 2.233]}, "charge_-2": {"plane": ["(0 1 0)", "(0 1 0)", null, "(0 0 1)", "(0 0 1)"], "change_in_formation_energy_meV": [-628, -289, 0, -4, -47], "mean_distance_from_an_empty_site_of_S_to_its_neighbours_Å": [1.919, 1.924, 1.929, 1.962, 2.053]}, "(+2/0)_above_the_valence_band_eV": [1.635, 1.733, 1.826, 1.856, 1.894], "(0/-2)_above_the_valence_band_eV": [2.783, 2.863, 2.934, 2.887, 2.828]}, "uniaxial_stress_along_[1 1 0]_unless_another_is_named": {"strain_%": [-1.0, 0.0, 1.0], "stress_GPa": [-0.96, 0.0, 0.93], "volume_change_per_unit_strain": 0.42, "band_gap_eV": [3.26, 3.284, 3.237], "rise_of_the_valence_top_beyond_its_mean_slope_meV": [42, 0, 25], "what_spin–orbit_coupling_would_add_to_that_rise_meV": [-13, 0, -5], "charge_+2": {"direction": ["[1 -1 0]", null, "[0 1 1]"], "change_in_formation_energy_meV": [43, 0, 12], "the_same_at_the_conduction_band_meV": [-5, 0, -82], "mean_distance_from_an_empty_site_of_S_to_its_neighbours_less_any_that_has_left_its_site_Å": [2.64, 2.647, 2.665]}, "charge_0": {"direction": ["[1 -1 0]", null, "[1 1 0]"], "change_in_formation_energy_meV": [-120, 0, 20], "mean_distance_from_an_empty_site_of_S_to_its_neighbours_Å": [2.143, 2.189, 2.209]}, "charge_-2": {"direction": ["[1 0 1]", null, "[0 1 1]"], "change_in_formation_energy_meV": [-216, 0, -30], "mean_distance_from_an_empty_site_of_S_to_its_neighbours_Å": [1.933, 1.929, 1.942]}, "(+2/0)_above_the_valence_band_eV": [1.744, 1.826, 1.829], "(0/-2)_above_the_valence_band_eV": [2.886, 2.934, 2.909]}}, "run_times": ["r²SCAN relaxation and search for lower states of the perfect supercell, in the DFT code (256 atoms): 191 s on 32 vCPUs (AMD EPYC).", "r²SCAN relaxation, in the DFT code, 8 runs (254 atoms): 140 to 448 s each on 16 vCPUs (AMD EPYC, Intel Xeon).", "HSE06 relaxation and search for lower states of the perfect supercell, in the DFT code (256 atoms): 50 s on one H200.", "HSE06 relaxation and search for lower states, in the DFT code, 3 runs (254 atoms): 55 to 69 s each on one H200.", "HSE06 relaxations and searches for lower states under strain of the perfect supercell, in the DFT code, 8 runs (256 atoms): 87 to 180 s each on one H200.", "HSE06 relaxations and searches for lower states under strain, in the DFT code, 3 runs (254 atoms): 383 to 398 s each on one H200.", "DD-r²SCAN relaxation and search for lower states of the perfect supercell, in the DFT code (256 atoms): 86 s on one H200.", "DD-r²SCAN relaxation and search for lower states, in the DFT code, 3 runs (254 atoms): 84 to 111 s each on one H200.", "r²SCAN relaxation and search for lower states, in the DFT code, 3 runs (254 atoms): 158 to 365 s each on 32 vCPUs (AMD EPYC, Intel Xeon).", "HSEsol relaxation and search for lower states of the perfect supercell, in the DFT code (256 atoms): 87 s on one H200.", "HSEsol relaxation and search for lower states, in the DFT code, 3 runs (254 atoms): 103 to 115 s each on one H200."]}